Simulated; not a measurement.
{"material": "amorphous Si₄₈Sr₃₂Sc₂₀ oxide", "family": "silicate, aluminate and oxynitride glasses", "design": {"Al": 0, "Mg": 0, "Sr": 32, "La": 0, "Y": 0, "Sc": 20, "Ta": 0, "Ti": 0, "nitrogen": 0}, "nominal_atomic_percent": {"Si": 18.61, "Sr": 12.4, "Sc": 7.75, "O": 61.24}, "method": "One small cell of this glass, which a learned potential quenched from the melt. r²SCAN in the DFT code relaxed the atoms without spin, in a cell whose volume the potential had set, and HSE06 was run on the result. A gap lies between a cell's highest filled and lowest empty levels at Γ, so tail and defect states count. The formation energy is from the elements' crystals and O₂ and N₂ molecules, with no correction. The quench is many orders of magnitude faster than any real melt's, and the glass has no hydrogen or pores, so a deposited film may be denser or lighter. This composition may crystallise or unmix when it is really melted.", "check_against_measurements": "None of these values has been checked against measurements.", "atoms_in_the_cell": {"O": 49, "Sc": 6, "Si": 15, "Sr": 10}, "shows_crystalline_order": false, "formation_energy_ev_per_atom": -3.224, "r2scan_gap_ev": 4.361, "hse06_gap_ev": 5.443, "relaxation": {"converged": true, "steps": 7, "energy_change_ev": -0.103, "largest_force_left_ev_per_angstrom": 0.06}, "structure_from_the_learned_potential": {"cubic_cell_side_angstrom": 10.481, "positions_angstrom": {"O": [[2.125, 1.721, 8.694], [0.528, 7.973, 0.494], [3.835, 0.044, 7.768], [4.591, 7.186, 2.257], [0.075, 3.812, 3.97], [4.013, 10.067, 5.158], [4.862, 2.81, 2.91], [9.825, 7.737, 2.821], [3.488, 3.992, 8.729], [6.535, 8.74, 4.692], [1.704, 1.952, 2.964], [1.58, 3.365, 0.048], [9.434, 0.312, 8.599], [7.16, 1.797, 3.928], [6.902, 5.568, 2.189], [6.929, 1.087, 9.206], [8.985, 4.458, 1.269], [5.631, 7.074, 10.142], [8.925, 9.536, 1.03], [7.148, 4.942, 9.928], [1.298, 0.267, 6.666], [9.059, 2.404, 10.074], [1.026, 3.873, 7.78], [9.955, 5.499, 6.23], [1.715, 9.742, 9.169], [5.656, 5.115, 7.463], [2.578, 7.951, 7.392], [6.202, 0.069, 6.567], [2.555, 7.757, 4.61], [0.491, 6.357, 8.432], [2.164, 5.652, 6.258], [4.989, 4.753, 4.794], [7.188, 8.24, 7.42], [8.628, 9.811, 5.821], [3.423, 9.587, 2.627], [10.19, 1.147, 4.486], [3.089, 7.134, 0.101], [9.672, 2.015, 2.07], [7.112, 2.5, 1.414], [3.573, 1.166, 0.836], [4.465, 2.026, 6.249], [8.498, 6.984, 0.513], [4.789, 9.28, 0.477], [2.93, 4.724, 2.777], [4.597, 4.217, 0.689], [5.741, 0.4, 2.218], [8.546, 2.317, 7.345], [4.572, 7.035, 5.856], [7.176, 5.832, 5.576]], "Sc": [[4.616, 8.457, 4.07], [9.78, 0.762, 6.553], [4.984, 4.96, 2.617], [5.094, 5.209, 9.49], [2.958, 3.117, 1.56], [1.676, 7.747, 9.24]], "Si": [[4.284, 10.419, 1.57], [8.66, 2.875, 1.097], [5.622, 5.731, 5.944], [8.395, 1.567, 8.798], [2.901, 7.13, 6.079], [0.752, 5.385, 7.161], [4.517, 7.651, 0.665], [6.184, 1.942, 2.677], [7.134, 9.22, 6.157], [2.025, 3.357, 8.972], [2.209, 0.228, 7.999], [0.162, 2.33, 3.427], [9.578, 8.053, 1.236], [7.765, 5.523, 0.823], [4.62, 0.44, 6.357]], "Sr": [[2.844, 3.541, 4.943], [8.213, 6.074, 7.838], [0.438, 0.622, 0.185], [1.875, 6.821, 2.336], [1.749, 10.136, 4.312], [6.664, 2.945, 5.92], [8.983, 5.664, 4.013], [7.149, 9.157, 9.692], [8.283, 10.14, 3.377], [4.763, 1.924, 9.306]]}}, "structure_relaxed_by_dft": {"cubic_cell_side_angstrom": 10.481, "positions_angstrom": {"O": [[2.136, 1.75, 8.721], [0.515, 8.04, 0.457], [3.836, 0.067, 7.776], [4.575, 7.202, 2.276], [0.079, 3.787, 3.957], [4.013, 10.067, 5.171], [4.874, 2.833, 2.859], [9.838, 7.589, 2.757], [3.512, 4.005, 8.726], [6.499, 8.768, 4.724], [1.707, 1.923, 2.973], [1.633, 3.428, 0.069], [9.436, 0.263, 8.593], [7.159, 1.811, 3.911], [6.911, 5.578, 2.15], [6.939, 1.072, 9.222], [8.978, 4.441, 1.233], [5.649, 7.06, 10.204], [8.878, 9.48, 1.083], [7.123, 4.92, 9.897], [1.319, 0.333, 6.665], [9.09, 2.354, 10.067], [1.029, 3.888, 7.806], [9.925, 5.444, 6.261], [1.717, 9.769, 9.155], [5.669, 5.136, 7.453], [2.605, 7.958, 7.39], [6.197, 0.11, 6.581], [2.549, 7.765, 4.605], [0.516, 6.384, 8.425], [2.128, 5.674, 6.245], [5.038, 4.715, 4.805], [7.183, 8.276, 7.449], [8.599, 9.834, 5.823], [3.404, 9.605, 2.641], [10.183, 1.126, 4.466], [3.095, 7.131, 0.1], [9.686, 2.005, 2.061], [7.136, 2.482, 1.394], [3.585, 1.179, 0.834], [4.454, 2.04, 6.236], [8.522, 6.947, 0.432], [4.773, 9.283, 0.488], [2.944, 4.713, 2.805], [4.57, 4.262, 0.69], [5.738, 0.405, 2.229], [8.551, 2.256, 7.35], [4.56, 7.019, 5.833], [7.177, 5.921, 5.565]], "Sc": [[4.586, 8.466, 4.082], [9.778, 0.76, 6.549], [4.991, 4.976, 2.606], [5.081, 5.231, 9.488], [2.974, 3.134, 1.579], [1.7, 7.766, 9.233]], "Si": [[4.281, 10.426, 1.579], [8.684, 2.856, 1.077], [5.632, 5.731, 5.934], [8.41, 1.517, 8.804], [2.892, 7.135, 6.077], [0.734, 5.386, 7.174], [4.51, 7.652, 0.684], [6.195, 1.953, 2.652], [7.109, 9.247, 6.183], [2.048, 3.387, 8.989], [2.219, 0.272, 8.006], [0.171, 2.312, 3.418], [9.567, 8.011, 1.212], [7.762, 5.506, 0.785], [4.616, 0.454, 6.366]], "Sr": [[2.855, 3.555, 4.985], [8.197, 6.091, 7.829], [0.428, 0.539, 0.203], [1.848, 6.775, 2.31], [1.76, 10.151, 4.337], [6.663, 2.916, 5.919], [8.969, 5.617, 4.012], [7.116, 9.145, 9.721], [8.247, 10.145, 3.395], [4.772, 1.937, 9.318]]}}, "run_times": ["a learned potential's quench at 7 K/ps in LAMMPS, 4 melts to a run, 4 runs (400 to 402 atoms): 3,607 to 3,643 s each on 4 vCPUs (AMD EPYC).", "a learned potential's quench of 6 small cells in LAMMPS (80 atoms): 264 s on 4 vCPUs (AMD EPYC).", "r²SCAN relaxation, 5 runs (80 atoms): 26 to 72 s each on 16 vCPUs (AMD EPYC, Intel Xeon).", "r²SCAN single point, 5 runs (80 atoms): 7 to 15 s each on 16 vCPUs (AMD EPYC).", "HSE06 single point, 5 runs (80 atoms): 17 to 23 s each on 16 vCPUs (AMD EPYC)."]}